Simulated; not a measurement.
{"property": "how strain changes a point defect's energies", "host": "polar orthorhombic HfO2", "formula": "HfO2", "defect": "Si on a site of Hf paired with Y on a site of Hf", "symbol": "Si_Hf–Y_Hf", "method": "Plane-wave PAW DFT, in a supercell of 144 sites with one k-point away from Γ, Gaussian smearing of 0.01 eV and no symmetry, at 0 K and without vibrations, dispersion or spin–orbit coupling. Each charge starts from its own lowest site, structure and spin, which a search of many sites, rebonded shapes and random moves had found in r²SCAN and HSE06, without strain and with an older build. HSE06 relaxed the atoms to 0.005 eV/Å without strain, and to 0.01 at each strain of the series. DD-r²SCAN and r²SCAN each moved the atoms again, without strain. Each method has its own lattice and elastic constants, and its cutoff's middle is 510 eV in HSE06, 570 eV in DD-r²SCAN and 570 eV in r²SCAN. DD-r²SCAN is a dielectric-dependent global hybrid on r²SCAN, whose 21.2% of exact exchange is the inverse of r²SCAN's optical permittivity. Each relaxed cell was searched for lower electronic states. A strained one starts from the unstrained structure and magnetic order, so another form may come lower under strain. Dipoles come from the stress less the perfect supercell's, averaged over the defect's own symmetry. Charged formation energies have Kumagai and Oba's correction, with r²SCAN's static permittivity and its slope in the strain. Their dipoles take the band edge's own slope, in place of the program's estimated offset.", "known_error": "Against measurements, and as a share of their mean size, HSE06 missed the volumes of 12 dopants in Si, Ge, GaAs and diamond by 20% on average, the pressure shifts of 16 levels in Si, Ge, GaAs and InP by 19%, and the traceless dipoles of 6 defects in Si and diamond by 26%, with every clear sign right. Most of those levels' shifts are largely the band's own. No other host was checked, and so no oxide or nitride.", "definitions": "Strain and stress are positive in tension. The conventional cell's a lies along x and its b in the plane of x and y, and tensors are listed as xx, yy, zz, yz, xz and xy. The elastic dipole is minus the formation energy's slope in the strain, with the atoms' chemical potentials fixed. The relaxation volume is that energy's slope in the pressure, where 1 Å³ is 6.24 meV/GPa. It's the crystal's change of volume at a fixed number of sites. An atom's listed neighbours are only its nearest, and may leave out bonds that are over about a tenth longer. A charged defect's values depend on where its electrons go, and have the Fermi level tied to the valence band's top unless they name the conduction band. Where a strain splits either edge, dipoles and slopes take its mean, while the series takes the highest valence state and the lowest conduction one. Under biaxial strain the crystal is a film on the named plane with a free face, and under uniaxial stress a bar along the named direction with free sides, both by linear elasticity. The values hold only for the printed form and its copies under the host's symmetry. Any form on an unlike site or along an unlike bond wasn't strained, though it can lie close in energy and have slopes of the other sign.", "notes": ["At the charge -3: In the search this pair lay above its separated parts at every Fermi level, so it isn't bound, and would last only while they can't move.", "By the search it can also take the charge 0, +1 and +2, at which it wasn't strained."], "host_crystal": {"space_group": "Pca2_1", "a_b_c_Å": {"HSE06": [5.245, 5.034, 5.061], "DD-r²SCAN": [5.226, 5.017, 5.043], "r²SCAN": [5.246, 5.03, 5.059]}, "volume_per_atom_Å3": {"HSE06": 11.14, "DD-r²SCAN": 11.02, "r²SCAN": 11.12}, "bulk_modulus_GPa": {"HSE06": 222, "DD-r²SCAN": 235, "r²SCAN": 223}, "elastic_constants_in_HSE06_GPa": {"C11": 384, "C12": 146, "C13": 108, "C22": 425, "C23": 134, "C33": 416, "C44": 100, "C55": 93, "C66": 137}, "band_gap_eV": {"HSE06": 6.09, "DD-r²SCAN": 6.9, "r²SCAN": 4.94}, "gap_under_pressure_meV_per_GPa": {"HSE06": 8.8, "DD-r²SCAN": 11.3, "r²SCAN": 11.1}, "dipole_to_add_per_unit_charge_for_the_conduction_band_in_HSE06_eV": [-0.1, 2.9, 3.4, 0.0, 0.0, 0.0]}, "states": [{"charge": -1, "net_spin_μB": 0, "structure_in_HSE06": {"point_group_within_0.1_Å": "1", "in_words": "One Y has 7 O at 2.21 to 2.40 Å and 1 O at 2.79 Å, and lies 0.17 Å from a site of Hf, which in the perfect crystal has 7 neighbours at a mean 2.15 Å. One Si has 4 O at 1.66 to 1.71 Å, and lies 0.18 Å from a site of Hf, which in the perfect crystal has 7 neighbours at a mean 2.15 Å. The host's other largest moves are O by 0.68 Å, O by 0.62 Å, O by 0.53 Å and O by 0.38 Å.", "nearest_atoms_Å": ["Si 0.04 -1.25 -1.23", "Y -0.04 1.25 1.23", "O 0.86 -0.49 -0.01", "O -0.70 0.02 -2.01", "O -0.99 -2.25 -0.32", "O 0.89 -2.22 -2.36", "O 1.27 2.46 2.53", "O -1.93 0.30 0.45", "O -0.78 0.32 3.15", "O -1.24 2.74 -0.08", "O 1.49 2.44 -0.08", "O -1.41 2.75 2.53", "O -1.66 -2.52 -2.76", "O 1.85 0.17 -2.52", "O 1.79 -0.19 2.77"]}, "Bader_charges_and_volumes_in_HSE06": "Y +2.29 e and 11.6 Å³; Si +3.28 e and 2.9 Å³; the perfect host's Hf +2.78 e and 9.7 Å³; the perfect host's O -1.39 e and 11.9 Å³", "elastic_dipole_eV": {"HSE06": [14.7, 13.8, 10.2, 3.7, 0.8, 3.0], "DD-r²SCAN": [14.8, 14.8, 11.3, 3.8, 0.6, 3.4], "r²SCAN": [15.6, 14.5, 10.6, 3.5, 0.9, 3.2]}, "relaxation_volume_Å3": {"HSE06": 9.3, "DD-r²SCAN": 9.2, "r²SCAN": 9.7}, "relaxation_volume_with_the_Fermi_level_at_the_conduction_band_Å3": {"HSE06": 7.9, "DD-r²SCAN": 7.4, "r²SCAN": 7.9}, "slopes_of_the_formation_energy": {"meV_per_%_of_biaxial_strain": {"(0 0 1)": {"HSE06": -225, "DD-r²SCAN": -229, "r²SCAN": -237}}, "meV_per_%_of_strain_under_uniaxial_stress": {"[1 0 0]": {"HSE06": -90, "DD-r²SCAN": -83, "r²SCAN": -94}}}}, {"charge": -3, "net_spin_μB": 0, "structure_in_HSE06": {"point_group_within_0.1_Å": "1", "in_words": "One Si has 3 O at 1.75 to 1.83 Å, and lies 0.50 Å from a site of Hf, which in the perfect crystal has 7 neighbours at a mean 2.15 Å. One Y has 7 O at 2.18 to 2.36 Å, and lies on a site of Hf, which in the perfect crystal has 7 neighbours at a mean 2.15 Å. The host's other largest moves are O by 0.54 Å, O by 0.43 Å and O by 0.31 Å.", "nearest_atoms_Å": ["Si -0.23 1.09 -1.31", "Y 0.23 -1.09 1.31", "O 0.67 -0.33 -1.80", "O -0.69 0.62 0.31", "O -1.82 0.51 -1.98", "O -1.17 -2.20 2.63", "O 2.11 -0.13 0.57", "O 0.85 -0.12 3.25", "O 1.39 -2.60 0.01", "O -1.38 -2.23 0.01", "O 1.54 -2.55 2.63", "O -1.46 3.26 -2.69", "O 1.80 2.81 -2.66"]}, "Bader_charges_and_volumes_in_HSE06": "Si +1.84 e and 11.0 Å³; Y +2.27 e and 11.4 Å³", "elastic_dipole_eV": {"HSE06": [17.9, 30.2, 20.6, 0.7, 0.7, 0.4], "DD-r²SCAN": [20.4, 31.9, 21.5, 1.2, 0.9, 0.3], "r²SCAN": [19.0, 29.7, 20.6, 0.9, 0.7, 0.2]}, "relaxation_volume_Å3": {"HSE06": 16.2, "DD-r²SCAN": 16.5, "r²SCAN": 16.3}, "relaxation_volume_with_the_Fermi_level_at_the_conduction_band_Å3": {"HSE06": 11.9, "DD-r²SCAN": 11.0, "r²SCAN": 11.0}, "slopes_of_the_formation_energy": {"meV_per_%_of_biaxial_strain": {"(0 0 1)": {"HSE06": -361, "DD-r²SCAN": -394, "r²SCAN": -364}}, "meV_per_%_of_strain_under_uniaxial_stress": {"[1 0 0]": {"HSE06": -56, "DD-r²SCAN": -70, "r²SCAN": -65}}}}], "levels": [{"transition": "(-1/-3)", "above_the_valence_band_eV": {"HSE06": 5.23, "DD-r²SCAN": 5.77, "r²SCAN": 4.44}, "growth_of_its_distance_from_the_valence_band_meV_per_GPa": {"HSE06": 21, "DD-r²SCAN": 23, "r²SCAN": 21}, "growth_of_its_distance_from_the_conduction_band_meV_per_GPa": {"HSE06": -13, "DD-r²SCAN": -11, "r²SCAN": -9}}], "agreement_of_the_methods": "Each of the defect's volumes and slopes has 3 methods. Of the 10 that aren't close to zero, they agree on every sign, and their range is a median 8% of the largest size. They agree on the order of the charges' volumes.", "series_in_HSE06": {"hydrostatic_pressure": {"volume_change_%": [-1.5, 0.0, 1.5], "pressure_GPa": [3.48, 0.0, -3.15], "band_gap_eV": [6.121, 6.085, 6.062], "charge_-1": {"change_in_formation_energy_meV": [185, 0, -195], "mean_distance_from_Y_to_its_7_nearest_O_Å": [2.286, 2.299, 2.313], "mean_distance_from_Si_to_its_4_nearest_O_Å": [1.686, 1.685, 1.685]}, "charge_-3": {"change_in_formation_energy_meV": [338, 0, -324], "mean_distance_from_Si_to_its_3_nearest_O_Å": [1.774, 1.778, 1.781], "mean_distance_from_Y_to_its_7_nearest_O_Å": [2.263, 2.275, 2.288]}, "(-1/-3)_above_the_valence_band_eV": [5.309, 5.232, 5.168]}, "biaxial_strain_on_(0 0 1)": {"strain_%": [-2.0, -1.0, 0.0, 1.0, 2.0], "stress_GPa": [-10.51, -5.04, 0.0, 4.52, 8.34], "volume_change_per_unit_strain": 1.42, "band_gap_eV": [6.093, 6.098, 6.085, 6.081, 6.102], "rise_of_the_valence_top_beyond_its_mean_slope_meV": [17, -2, 0, -3, -18], "charge_-1": {"change_in_formation_energy_meV": [294, 189, 0, -251, -560], "mean_distance_from_Y_to_its_7_nearest_O_Å": [2.278, 2.288, 2.299, 2.312, 2.325], "mean_distance_from_Si_to_its_4_nearest_O_Å": [1.687, 1.687, 1.685, 1.684, 1.681]}, "charge_-3": {"change_in_formation_energy_meV": [603, 352, 0, -364, -715], "mean_distance_from_Si_to_its_3_nearest_O_Å": [1.779, 1.779, 1.778, 1.777, 1.776], "mean_distance_from_Y_to_its_7_nearest_O_Å": [2.251, 2.263, 2.275, 2.288, 2.301]}, "(-1/-3)_above_the_valence_band_eV": [5.387, 5.314, 5.232, 5.175, 5.155]}, "uniaxial_stress_along_[1 0 0]": {"strain_%": [-1.0, 0.0, 1.0], "stress_GPa": [-3.36, 0.0, 3.11], "volume_change_per_unit_strain": 0.54, "band_gap_eV": [6.071, 6.085, 6.102], "charge_-1": {"change_in_formation_energy_meV": [69, 0, -103], "mean_distance_from_Y_to_its_7_nearest_O_Å": [2.297, 2.299, 2.301], "mean_distance_from_Si_to_its_4_nearest_O_Å": [1.686, 1.685, 1.688]}, "charge_-3": {"change_in_formation_energy_meV": [52, 0, -70], "mean_distance_from_Si_to_its_3_nearest_O_Å": [1.778, 1.778, 1.776], "mean_distance_from_Y_to_its_7_nearest_O_Å": [2.27, 2.275, 2.281]}, "(-1/-3)_above_the_valence_band_eV": [5.224, 5.232, 5.248]}}, "run_times": ["HSE06 relaxation and search for lower states of the perfect supercell, in the DFT code (144 atoms): 43 s on one H200.", "HSE06 relaxation and search for lower states, in the DFT code, 2 runs (144 atoms): 41 to 43 s each on one H100.", "HSE06 relaxations and searches for lower states under strain of the perfect supercell, in the DFT code, 3 runs (144 atoms): 71 to 142 s each on one H200.", "HSE06 relaxations and searches for lower states under strain, in the DFT code, 2 runs (144 atoms): 278 to 294 s each on one H100.", "DD-r²SCAN relaxation and search for lower states of the perfect supercell, in the DFT code (144 atoms): 57 s on one H100.", "DD-r²SCAN relaxation and search for lower states, in the DFT code, 2 runs (144 atoms): 54 to 60 s each on one H100.", "r²SCAN relaxation and search for lower states of the perfect supercell, in the DFT code (144 atoms): 171 s on 16 vCPUs (AMD EPYC).", "r²SCAN relaxation and search for lower states, in the DFT code, 2 runs (144 atoms): 284 to 500 s each on 16 vCPUs (AMD EPYC 9755)."]}